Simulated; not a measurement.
{"property": "how strain changes a point defect's energies", "host": "polar Hf0.5Zr0.5O2 with its cations ordered", "formula": "HfZrO4", "defect": "F on a site of O paired with W on a site of Hf", "symbol": "F_O–W_Hf", "method": "Plane-wave PAW DFT, in a supercell of 144 sites with one k-point away from Γ, Gaussian smearing of 0.01 eV and no symmetry, at 0 K and without vibrations, dispersion or spin–orbit coupling. Each charge starts from its own lowest site, structure and spin, which a search of many sites, rebonded shapes and random moves had found in r²SCAN and HSE06, without strain and with an older build. HSE06 relaxed the atoms to 0.005 eV/Å without strain, and to 0.01 at each strain of the series. DD-r²SCAN and r²SCAN each moved the atoms again, without strain. Each method has its own lattice and elastic constants, and its cutoff's middle is 510 eV in HSE06, 570 eV in DD-r²SCAN and 570 eV in r²SCAN. DD-r²SCAN is a dielectric-dependent global hybrid on r²SCAN, whose 20.5% of exact exchange is the inverse of r²SCAN's optical permittivity. Each relaxed cell was searched for lower electronic states, with an open shell's net spin held. A strained one starts from the unstrained structure and magnetic order, so another form may come lower under strain. Dipoles come from the stress less the perfect supercell's, averaged over the defect's own symmetry. Charged formation energies have Kumagai and Oba's correction, with r²SCAN's static permittivity and its slope in the strain. Their dipoles take the band edge's own slope, in place of the program's estimated offset.", "known_error": "Against measurements, and as a share of their mean size, HSE06 missed the volumes of 12 dopants in Si, Ge, GaAs and diamond by 20% on average, the pressure shifts of 16 levels in Si, Ge, GaAs and InP by 19%, and the traceless dipoles of 6 defects in Si and diamond by 26%, with every clear sign right. Most of those levels' shifts are largely the band's own. No other host was checked, and so no oxide or nitride.", "definitions": "Strain and stress are positive in tension. The conventional cell's a lies along x and its b in the plane of x and y, and tensors are listed as xx, yy, zz, yz, xz and xy. The elastic dipole is minus the formation energy's slope in the strain, with the atoms' chemical potentials fixed. The relaxation volume is that energy's slope in the pressure, where 1 Å³ is 6.24 meV/GPa. It's the crystal's change of volume at a fixed number of sites. An atom's listed neighbours are only its nearest, and may leave out bonds that are over about a tenth longer. A charged defect's values depend on where its electrons go, and have the Fermi level tied to the valence band's top unless they name the conduction band. Where a strain splits either edge, dipoles and slopes take its mean, while the series takes the highest valence state and the lowest conduction one. Under biaxial strain the crystal is a film on the named plane with a free face, and under uniaxial stress a bar along the named direction with free sides, both by linear elasticity. The values hold only for the printed form and its copies under the host's symmetry. Any form on an unlike site or along an unlike bond wasn't strained, though it can lie close in energy and have slopes of the other sign.", "notes": ["By the search it can also take the charge -5, -2, +2 and +3, at which it wasn't strained.", "All the methods share a supercell and k-point that needn't have the host's symmetry. Where an unpaired electron has nearly equal orbitals to choose from, that can pick one or turn the dipole."], "host_crystal": {"space_group": "Pc", "a_b_c_Å": {"HSE06": [5.256, 5.046, 5.072], "DD-r²SCAN": [5.242, 5.034, 5.059], "r²SCAN": [5.265, 5.051, 5.078]}, "β_in_HSE06_degrees": 90.2, "volume_per_atom_Å3": {"HSE06": 11.21, "DD-r²SCAN": 11.13, "r²SCAN": 11.25}, "bulk_modulus_GPa": {"HSE06": 215, "DD-r²SCAN": 227, "r²SCAN": 214}, "elastic_constants_in_HSE06_GPa": {"C11": 370, "C12": 141, "C13": 105, "C22": 415, "C23": 132, "C25": 3, "C33": 406, "C35": 3, "C44": 95, "C46": -2, "C55": 88, "C66": 130}, "band_gap_eV": {"HSE06": 5.63, "DD-r²SCAN": 6.36, "r²SCAN": 4.47}, "gap_under_pressure_meV_per_GPa": {"HSE06": 10.9, "DD-r²SCAN": 13.5, "r²SCAN": 13.0}, "dipole_to_add_per_unit_charge_for_the_conduction_band_in_HSE06_eV": [-0.3, 3.6, 4.3, 0.0, 0.6, 0.0]}, "states": [{"charge": 1, "net_spin_μB": 2, "structure_in_HSE06": {"point_group_within_0.04_Å": "1", "in_words": "One F has 1 W at 2.14 Å, 1 Hf at 2.29 Å, 1 Zr at 2.31 Å and 1 O at 2.50 Å, and lies on a site of O, which in the perfect crystal has 3 neighbours at a mean 2.11 Å. One W has 6 O at 2.02 to 2.21 Å and 1 F at 2.14 Å, and lies 0.18 Å from a site of Hf, which in the perfect crystal has 7 neighbours at a mean 2.15 Å. The largest moments, in μB, are 1.54 on W.", "nearest_atoms_Å": ["W 0.48 -0.87 0.38", "F -0.48 0.87 -0.40", "O 0.90 0.23 2.02", "O 1.62 -2.12 1.56", "O 1.47 -2.13 -0.94", "O -0.97 -1.73 1.58", "O 2.07 0.24 -0.40", "O -1.11 -1.68 -0.92", "Hf -2.33 1.99 0.35", "Zr 0.10 2.00 -2.33", "O -1.20 3.20 -0.97"]}, "Bader_charges_and_volumes_in_HSE06": "F -0.81 e and 11.0 Å³; W +2.52 e and 11.0 Å³; the perfect host's Hf +2.78 e and 9.7 Å³; the perfect host's O -1.38 e and 11.9 Å³; the perfect host's Zr +2.74 e and 9.8 Å³", "elastic_dipole_eV": {"HSE06": [-1.5, -3.8, -3.0, -1.6, -1.5, -2.6], "DD-r²SCAN": [-1.6, -3.9, -3.0, -1.7, -1.5, -2.5], "r²SCAN": [-1.3, -3.5, -2.8, -1.6, -1.5, -2.4]}, "relaxation_volume_Å3": {"HSE06": -2.0, "DD-r²SCAN": -1.9, "r²SCAN": -1.8}, "relaxation_volume_with_the_Fermi_level_at_the_conduction_band_Å3": {"HSE06": -0.2, "DD-r²SCAN": 0.2, "r²SCAN": 0.3}, "slopes_of_the_formation_energy": {"meV_per_%_of_biaxial_strain": {"(0 0 1)": {"HSE06": 35, "DD-r²SCAN": 36, "r²SCAN": 31}}, "meV_per_%_of_strain_under_uniaxial_stress": {"[1 0 0]": {"HSE06": -1, "DD-r²SCAN": -1, "r²SCAN": -2}}}}, {"charge": 0, "net_spin_μB": 3, "structure_in_HSE06": {"point_group_within_0.04_Å": "1", "in_words": "One F has 1 W at 2.20 Å, 1 Zr at 2.28 Å, 1 Hf at 2.32 Å and 1 O at 2.52 Å, and lies on a site of O, which in the perfect crystal has 3 neighbours at a mean 2.11 Å. One W has 5 O at 2.04 to 2.17 Å and 1 F at 2.20 Å, and lies 0.38 Å from a site of Hf, which in the perfect crystal has 7 neighbours at a mean 2.15 Å. The largest moments, in μB, are 2.23 on W.", "nearest_atoms_Å": ["W 0.56 -0.81 0.47", "F -0.56 0.81 -0.49", "O 1.54 -2.22 1.57", "O 0.74 0.18 2.26", "O 2.02 0.26 -0.52", "O -1.07 -1.79 1.47", "O 1.34 -2.18 -1.02", "Zr -0.02 1.94 -2.39", "Hf -2.44 1.93 0.27", "O -1.32 3.15 -1.03"]}, "Bader_charges_and_volumes_in_HSE06": "F -0.83 e and 11.5 Å³; W +2.08 e and 13.0 Å³", "elastic_dipole_eV": {"HSE06": [4.6, 3.1, 6.7, 0.0, 0.6, -0.8], "DD-r²SCAN": [4.6, 3.2, 6.9, -0.2, 0.6, -0.8], "r²SCAN": [4.1, 2.9, 6.3, -0.3, 0.4, -0.8]}, "relaxation_volume_Å3": {"HSE06": 3.6, "DD-r²SCAN": 3.5, "r²SCAN": 3.4}, "slopes_of_the_formation_energy": {"meV_per_%_of_biaxial_strain": {"(0 0 1)": {"HSE06": -37, "DD-r²SCAN": -37, "r²SCAN": -32}}, "meV_per_%_of_strain_under_uniaxial_stress": {"[1 0 0]": {"HSE06": -26, "DD-r²SCAN": -24, "r²SCAN": -21}}}}, {"charge": -1, "net_spin_μB": 2, "structure_in_HSE06": {"point_group_within_0.04_Å": "1", "in_words": "One W has 5 O at 2.04 to 2.25 Å, 1 F at 2.31 Å and 1 Zr at 2.81 Å, and lies 0.58 Å from a site of Hf, which in the perfect crystal has 7 neighbours at a mean 2.15 Å. One F has 1 Zr at 2.29 Å, 1 Hf at 2.29 Å, 1 W at 2.31 Å, 2 O at 2.52 to 2.58 Å and 1 O at 2.73 Å, and lies on a site of O, which in the perfect crystal has 3 neighbours at a mean 2.11 Å. The host's other largest moves are O by 0.36 Å. The largest moments, in μB, are 1.59 on W.", "nearest_atoms_Å": ["W 0.65 -0.82 0.48", "F -0.65 0.82 -0.50", "O 1.38 -2.41 1.53", "O 1.87 0.32 -0.73", "O 0.55 0.14 2.30", "O 1.25 -2.17 -1.09", "O -1.16 -1.81 1.39", "Hf -2.54 1.91 0.20", "Zr -0.12 1.90 -2.44", "O -1.43 3.14 -1.10", "O -3.31 0.21 -0.56", "Zr 2.40 -0.80 2.67"]}, "Bader_charges_and_volumes_in_HSE06": "W +1.73 e and 14.4 Å³; F -0.83 e and 11.8 Å³", "elastic_dipole_eV": {"HSE06": [3.4, 7.5, 10.4, 1.1, -0.6, -1.2], "DD-r²SCAN": [3.4, 7.8, 10.7, 1.1, -0.9, -1.2], "r²SCAN": [3.2, 7.1, 10.5, 1.0, -0.7, -1.2]}, "relaxation_volume_Å3": {"HSE06": 5.2, "DD-r²SCAN": 5.1, "r²SCAN": 5.1}, "relaxation_volume_with_the_Fermi_level_at_the_conduction_band_Å3": {"HSE06": 3.4, "DD-r²SCAN": 3.0, "r²SCAN": 3.1}, "slopes_of_the_formation_energy": {"meV_per_%_of_biaxial_strain": {"(0 0 1)": {"HSE06": -48, "DD-r²SCAN": -49, "r²SCAN": -40}}, "meV_per_%_of_strain_under_uniaxial_stress": {"[1 0 0]": {"HSE06": 5, "DD-r²SCAN": 8, "r²SCAN": 8}}}}], "levels": [{"transition": "(+1/0)", "above_the_valence_band_eV": {"HSE06": 4.45, "DD-r²SCAN": 4.84, "r²SCAN": 3.7}, "growth_of_its_distance_from_the_valence_band_meV_per_GPa": {"HSE06": 35, "DD-r²SCAN": 34, "r²SCAN": 32}, "growth_of_its_distance_from_the_conduction_band_meV_per_GPa": {"HSE06": -24, "DD-r²SCAN": -21, "r²SCAN": -19}}, {"transition": "(0/-1)", "above_the_valence_band_eV": {"HSE06": 4.76, "DD-r²SCAN": 5.23, "r²SCAN": 3.87}, "growth_of_its_distance_from_the_valence_band_meV_per_GPa": {"HSE06": 10, "DD-r²SCAN": 10, "r²SCAN": 11}, "growth_of_its_distance_from_the_conduction_band_meV_per_GPa": {"HSE06": 1, "DD-r²SCAN": 3, "r²SCAN": 2}}], "agreement_of_the_methods": "Each of the defect's volumes and slopes has 3 methods. Of the 12 that aren't close to zero, they agree on every sign, and their range is a median 13% of the largest size. They agree on the order of the charges' volumes.", "series_in_HSE06": {"hydrostatic_pressure": {"volume_change_%": [-1.5, 0.0, 1.5], "pressure_GPa": [3.38, 0.0, -3.06], "band_gap_eV": [5.668, 5.627, 5.598], "charge_+1": {"change_in_formation_energy_meV": [-41, 0, 36], "the_same_at_the_conduction_band_meV": [1, 0, 7], "mean_distance_from_F_to_its_1_nearest_W_Å": [2.129, 2.137, 2.145], "mean_distance_from_W_to_its_6_nearest_O_Å": [2.077, 2.086, 2.096]}, "charge_0": {"change_in_formation_energy_meV": [70, 0, -75], "mean_distance_from_F_to_its_1_nearest_W_Å": [2.185, 2.196, 2.206], "mean_distance_from_W_to_its_5_nearest_O_Å": [2.089, 2.095, 2.101]}, "charge_-1": {"change_in_formation_energy_meV": [102, 0, -100], "mean_distance_from_W_to_its_5_nearest_O_Å": [2.108, 2.113, 2.118], "mean_distance_from_F_to_its_1_nearest_Zr_Å": [2.283, 2.285, 2.286]}, "(+1/0)_above_the_valence_band_eV": [4.557, 4.446, 4.335], "(0/-1)_above_the_valence_band_eV": [4.793, 4.761, 4.736]}, "biaxial_strain_on_(0 0 1)": {"strain_%": [-2.0, -1.0, 0.0, 1.0, 2.0], "stress_GPa": [-10.21, -4.89, 0.0, 4.36, 8.01], "volume_change_per_unit_strain": 1.42, "band_gap_eV": [5.648, 5.638, 5.627, 5.625, 5.643], "rise_of_the_valence_top_beyond_its_mean_slope_meV": [0, -1, 0, -4, -19], "charge_+1": {"change_in_formation_energy_meV": [-72, -36, 0, 31, 56], "the_same_at_the_conduction_band_meV": [-51, -25, 0, 30, 72], "mean_distance_from_F_to_its_1_nearest_W_Å": [2.111, 2.124, 2.137, 2.15, 2.161], "mean_distance_from_W_to_its_6_nearest_O_Å": [2.069, 2.078, 2.086, 2.095, 2.105]}, "charge_0": {"change_in_formation_energy_meV": [33, 27, 0, -46, -108], "mean_distance_from_F_to_its_1_nearest_W_Å": [2.166, 2.181, 2.196, 2.21, 2.224], "mean_distance_from_W_to_its_5_nearest_O_Å": [2.086, 2.09, 2.095, 2.099, 2.102]}, "charge_-1": {"change_in_formation_energy_meV": [9, 28, 0, -59, -136], "mean_distance_from_W_to_its_5_nearest_O_Å": [2.108, 2.111, 2.113, 2.115, 2.114], "mean_distance_from_F_to_its_1_nearest_Zr_Å": [2.311, 2.299, 2.285, 2.266, 2.243]}, "(+1/0)_above_the_valence_band_eV": [4.552, 4.509, 4.446, 4.368, 4.283], "(0/-1)_above_the_valence_band_eV": [4.737, 4.762, 4.761, 4.748, 4.733]}, "uniaxial_stress_along_[1 0 0]": {"strain_%": [-1.0, 0.0, 1.0], "stress_GPa": [-3.24, 0.0, 2.98], "volume_change_per_unit_strain": 0.55, "band_gap_eV": [5.607, 5.627, 5.648], "charge_+1": {"change_in_formation_energy_meV": [1, 0, -2], "the_same_at_the_conduction_band_meV": [-19, 0, 19], "mean_distance_from_F_to_its_1_nearest_W_Å": [2.14, 2.137, 2.134], "mean_distance_from_W_to_its_6_nearest_O_Å": [2.081, 2.086, 2.091]}, "charge_0": {"change_in_formation_energy_meV": [22, 0, -30], "mean_distance_from_F_to_its_1_nearest_W_Å": [2.199, 2.196, 2.193], "mean_distance_from_W_to_its_5_nearest_O_Å": [2.093, 2.095, 2.096]}, "charge_-1": {"change_in_formation_energy_meV": [-9, 0, 3], "mean_distance_from_W_to_its_5_nearest_O_Å": [2.111, 2.113, 2.115], "mean_distance_from_F_to_its_1_nearest_Zr_Å": [2.29, 2.285, 2.279]}, "(+1/0)_above_the_valence_band_eV": [4.467, 4.446, 4.418], "(0/-1)_above_the_valence_band_eV": [4.73, 4.761, 4.794]}}, "run_times": ["HSE06 relaxation and search for lower states of the perfect supercell, in the DFT code (144 atoms): 38 s on one H100.", "HSE06 relaxation and search for lower states, in the DFT code, 3 runs (144 atoms): 38 to 45 s each on one H100.", "HSE06 relaxations and searches for lower states under strain of the perfect supercell, in the DFT code, 2 runs (144 atoms): 71 to 140 s each on one H200.", "HSE06 relaxations and searches for lower states under strain of the perfect supercell, in the DFT code (144 atoms): 72 s on one H100.", "HSE06 relaxations and searches for lower states under strain, in the DFT code, 3 runs (144 atoms): 235 to 391 s each on one H100.", "DD-r²SCAN relaxation and search for lower states of the perfect supercell, in the DFT code (144 atoms): 51 s on one H100.", "DD-r²SCAN relaxation and search for lower states, in the DFT code, 3 runs (144 atoms): 47 to 60 s each on one H100.", "r²SCAN relaxation and search for lower states of the perfect supercell, in the DFT code (144 atoms): 185 s on 8 vCPUs (AMD EPYC).", "r²SCAN relaxation and search for lower states, in the DFT code, 3 runs (144 atoms): 539 to 654 s each on 8 vCPUs (Intel Xeon)."]}